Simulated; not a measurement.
{"material": "amorphous Si₄₇Ta₃₃Sc₂₀ oxide", "family": "silicate, aluminate and oxynitride glasses", "design": {"Al": 0, "Mg": 0, "Sr": 0, "La": 0, "Y": 0, "Sc": 20, "Ta": 33, "Ti": 0, "nitrogen": 0}, "nominal_atomic_percent": {"Si": 15.33, "Ta": 10.77, "Sc": 6.53, "O": 67.37}, "method": "One small cell of this glass, which a learned potential quenched from the melt. r²SCAN in the DFT code relaxed the atoms without spin, in a cell whose volume the potential had set, and HSE06 was run on the result. A gap lies between a cell's highest filled and lowest empty levels at Γ, so tail and defect states count. The formation energy is from the elements' crystals and O₂ and N₂ molecules, with no correction. The quench is many orders of magnitude faster than any real melt's, and the glass has no hydrogen or pores, so a deposited film may be denser or lighter. This composition may crystallise or unmix when it is really melted.", "check_against_measurements": "None of these values has been checked against measurements.", "atoms_in_the_cell": {"O": 55, "Sc": 6, "Si": 13, "Ta": 8}, "shows_crystalline_order": false, "formation_energy_ev_per_atom": -3.057, "r2scan_gap_ev": 4.01, "hse06_gap_ev": 5.087, "relaxation": {"converged": true, "steps": 13, "energy_change_ev": -0.357, "largest_force_left_ev_per_angstrom": 0.034}, "structure_from_the_learned_potential": {"cubic_cell_side_angstrom": 10.646, "positions_angstrom": {"O": [[4.833, 10.338, 4.686], [3.933, 3.817, 7.407], [3.222, 2.52, 9.764], [8.597, 7.973, 9.57], [3.175, 8.573, 10.567], [2.049, 0.451, 8.486], [6.992, 5.106, 5.502], [0.411, 2.496, 9.443], [7.53, 5.604, 1.733], [8.05, 8.225, 3.444], [7.194, 5.961, 9.192], [1.55, 4.762, 8.289], [3.51, 10.256, 1.995], [1.776, 6.199, 6.058], [0.509, 10.194, 2.369], [9.223, 1.329, 0.105], [0.29, 9.235, 10.263], [3.543, 1.465, 6.163], [4.353, 0.048, 9.756], [5.934, 8.246, 8.573], [5.161, 8.427, 2.595], [3.687, 9.69, 6.966], [4.818, 5.329, 4.011], [8.901, 3.864, 9.249], [1.945, 5.632, 3.013], [5.914, 0.586, 6.912], [0.819, 7.381, 0.96], [6.439, 7.934, 0.384], [9.418, 4.54, 6.502], [0.926, 2.28, 6.587], [0.608, 7.175, 8.333], [6.677, 2.97, 7.786], [10.357, 10.52, 7.453], [2.25, 8.274, 2.711], [2.749, 5.282, 0.113], [10.512, 8.503, 4.374], [6.81, 3.647, 3.31], [7.573, 0.729, 8.925], [2.037, 10.089, 4.636], [9.045, 4.94, 3.859], [8.906, 3.358, 1.759], [5.126, 4.563, 9.739], [3.693, 7.549, 4.8], [10.37, 0.391, 4.893], [6.937, 2.674, 10.602], [2.849, 3.913, 5.076], [10.304, 5.513, 10.63], [8.849, 6.917, 5.626], [1.859, 0.511, 0.244], [8.395, 1.38, 6.512], [3.25, 6.654, 8.269], [8.479, 9.473, 5.78], [5.307, 3.054, 5.301], [0.83, 3.641, 1.255], [6.788, 0.127, 0.801]], "Sc": [[5.136, 9.669, 0.79], [1.618, 0.523, 6.496], [10.627, 3.516, 7.622], [6.801, 7.361, 2.261], [0.165, 0.457, 9.431], [4.009, 8.599, 8.628]], "Si": [[0.548, 9.922, 3.949], [9.369, 0.114, 6.181], [1.809, 6.271, 7.655], [8.616, 5.339, 5.397], [4.568, 0.134, 6.2], [8.936, 8.263, 4.768], [7.118, 1.419, 7.531], [5.972, 4.302, 4.526], [7.574, 1.15, 10.523], [6.985, 7.537, 9.541], [3.849, 3.066, 5.994], [2.98, 0.897, 9.744], [8.082, 4.409, 2.639]], "Ta": [[1.852, 9.304, 1.126], [1.318, 5.472, 1.223], [9.934, 3.261, 0.154], [3.376, 4.275, 9.168], [3.72, 9.115, 3.671], [6.936, 4.074, 9.288], [10.34, 7.432, 9.95], [2.969, 5.787, 4.569]]}}, "structure_relaxed_by_dft": {"cubic_cell_side_angstrom": 10.646, "positions_angstrom": {"O": [[4.848, 10.333, 4.7], [4.027, 3.658, 7.599], [3.072, 2.563, 9.935], [8.552, 7.812, 9.562], [3.192, 8.624, 10.538], [2.01, 0.586, 8.471], [7.0, 5.153, 5.45], [0.221, 2.516, 9.286], [7.493, 5.591, 1.716], [8.063, 8.037, 3.511], [6.911, 5.974, 9.006], [1.653, 4.778, 8.245], [3.477, 10.268, 1.973], [1.793, 6.32, 6.052], [0.537, 10.13, 2.375], [9.208, 1.367, 0.121], [0.256, 9.206, 10.226], [3.55, 1.484, 6.125], [4.311, 0.147, 9.778], [5.944, 8.413, 8.579], [5.223, 8.525, 2.572], [3.642, 9.75, 6.982], [4.788, 5.325, 4.009], [8.774, 4.08, 9.48], [1.894, 5.576, 3.082], [5.88, 0.617, 6.975], [0.771, 7.392, 0.964], [6.376, 7.881, 0.356], [9.369, 4.384, 6.475], [1.04, 2.304, 6.415], [0.629, 7.16, 8.319], [6.808, 2.974, 7.779], [10.388, 10.517, 7.435], [2.347, 8.191, 2.644], [2.757, 5.42, 0.142], [10.536, 8.464, 4.359], [6.774, 3.648, 3.305], [7.63, 0.709, 8.911], [2.07, 10.053, 4.591], [9.026, 4.922, 3.836], [8.882, 3.376, 1.723], [5.091, 4.48, 9.955], [3.741, 7.581, 4.751], [10.405, 0.339, 4.911], [6.857, 2.62, 10.541], [2.903, 4.064, 5.305], [10.385, 5.528, 10.642], [9.001, 6.824, 5.696], [1.775, 0.489, 0.23], [8.387, 1.293, 6.468], [3.306, 6.723, 8.25], [8.529, 9.378, 5.793], [5.323, 3.112, 5.369], [0.864, 3.681, 1.175], [6.796, 0.082, 0.751]], "Sc": [[5.103, 9.678, 0.757], [1.625, 0.517, 6.459], [0.135, 3.517, 7.473], [6.801, 7.34, 2.254], [0.135, 0.452, 9.399], [4.01, 8.653, 8.612]], "Si": [[0.568, 9.88, 3.954], [9.38, 0.044, 6.167], [1.875, 6.303, 7.656], [8.637, 5.28, 5.395], [4.567, 0.156, 6.199], [8.993, 8.157, 4.798], [7.16, 1.388, 7.521], [5.966, 4.32, 4.524], [7.568, 1.138, 10.509], [6.902, 7.523, 9.505], [3.89, 3.081, 6.096], [2.911, 0.923, 9.781], [8.049, 4.401, 2.632]], "Ta": [[1.843, 9.265, 1.132], [1.343, 5.508, 1.265], [9.921, 3.29, 0.143], [3.401, 4.252, 9.288], [3.762, 9.151, 3.61], [6.884, 4.073, 9.291], [10.335, 7.416, 9.914], [2.98, 5.854, 4.578]]}}, "run_times": ["a learned potential's quench at 7 K/ps in LAMMPS, 4 melts to a run, 4 runs (399 to 402 atoms): 2,852 to 2,898 s each on 4 vCPUs (AMD EPYC).", "a learned potential's quench of 6 small cells in LAMMPS (80 atoms): 245 s on 4 vCPUs (AMD EPYC).", "r²SCAN relaxation, 6 runs (79 to 83 atoms): 32 to 65 s each on 16 vCPUs (AMD EPYC, Intel Xeon).", "r²SCAN single point, 6 runs (79 to 83 atoms): 5 to 6 s each on 16 vCPUs (AMD EPYC).", "HSE06 single point, 6 runs (79 to 83 atoms): 13 to 23 s each on 16 vCPUs (AMD EPYC, Intel Xeon)."]}